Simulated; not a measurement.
{"property": "how strain changes a point defect's energies", "host": "β-Ga2O3", "formula": "Ga2O3", "defect": "N on a site of O paired with Zn on a site of Ga", "symbol": "N_O–Zn_Ga", "method": "Plane-wave PAW DFT, in a supercell of 170 sites with one k-point away from Γ, Gaussian smearing of 0.01 eV and no symmetry, at 0 K and without vibrations, dispersion or spin–orbit coupling. Each charge starts from its own lowest site, structure and spin, which a search of many sites, rebonded shapes and random moves had found in r²SCAN and HSE06, without strain and with an older build. HSE06 relaxed the atoms to 0.005 eV/Å without strain, and to 0.01 at each strain of the series. DD-r²SCAN and r²SCAN each moved the atoms again, without strain. Each method has its own lattice and elastic constants, and its cutoff's middle is 510 eV in HSE06, 570 eV in DD-r²SCAN and 570 eV in r²SCAN. DD-r²SCAN is a dielectric-dependent global hybrid on r²SCAN, whose 26.5% of exact exchange is the inverse of r²SCAN's optical permittivity. G₀W₀ gives only the slope of the host's gap, on r²SCAN's orbitals and lattice and among 4×2×2 k-points, and warned that its gap or screening isn't converged. Each relaxed cell was searched for lower electronic states, with an open shell's net spin held. A strained one starts from the unstrained structure and magnetic order, so another form may come lower under strain. Dipoles come from the stress less the perfect supercell's, averaged over the defect's own symmetry. Charged formation energies have Kumagai and Oba's correction, with r²SCAN's static permittivity and its slope in the strain. Their dipoles take the band edge's own slope, in place of the program's estimated offset.", "known_error": "Against measurements, and as a share of their mean size, HSE06 missed the volumes of 12 dopants in Si, Ge, GaAs and diamond by 20% on average, the pressure shifts of 16 levels in Si, Ge, GaAs and InP by 19%, and the traceless dipoles of 6 defects in Si and diamond by 26%, with every clear sign right. Most of those levels' shifts are largely the band's own. No other host was checked, and so no oxide or nitride.", "definitions": "Strain and stress are positive in tension. The conventional cell's a lies along x and its b in the plane of x and y, and tensors are listed as xx, yy, zz, yz, xz and xy. The elastic dipole is minus the formation energy's slope in the strain, with the atoms' chemical potentials fixed. The relaxation volume is that energy's slope in the pressure, where 1 Å³ is 6.24 meV/GPa. It's the crystal's change of volume at a fixed number of sites. An atom's listed neighbours are only its nearest, and may leave out bonds that are over about a tenth longer. A charged defect's values depend on where its electrons go, and have the Fermi level tied to the valence band's top unless they name the conduction band. Where a strain splits either edge, dipoles and slopes take its mean, while the series takes the highest valence state and the lowest conduction one. Under biaxial strain the crystal is a film on the named plane with a free face, and under uniaxial stress a bar along the named direction with free sides, both by linear elasticity. The values hold only for the printed form and its copies under the host's symmetry. Any form on an unlike site or along an unlike bond wasn't strained, though it can lie close in energy and have slopes of the other sign.", "notes": ["At the charge -1: In the search this pair lay above its separated parts at every Fermi level, so it isn't bound, and would last only while they can't move.", "At the charge -2: In the search this pair lay above its separated parts at every Fermi level, so it isn't bound, and would last only while they can't move.", "By the search it can also take the charge +1, +2, +3, +4 and +6, at which it wasn't strained.", "All the methods share a supercell and k-point that needn't have the host's symmetry. Where an unpaired electron has nearly equal orbitals to choose from, that can pick one or turn the dipole."], "host_crystal": {"space_group": "C2/m", "a_b_c_Å": {"HSE06": [12.279, 3.042, 5.808], "DD-r²SCAN": [12.163, 3.017, 5.77], "r²SCAN": [12.256, 3.04, 5.809]}, "β_in_HSE06_degrees": 103.8, "volume_per_atom_Å3": {"HSE06": 10.53, "DD-r²SCAN": 10.28, "r²SCAN": 10.51}, "bulk_modulus_GPa": {"HSE06": 181, "DD-r²SCAN": 197, "r²SCAN": 181}, "elastic_constants_in_HSE06_GPa": {"C11": 246, "C12": 127, "C13": 135, "C15": -19, "C22": 357, "C23": 81, "C25": 14, "C33": 358, "C35": 8, "C44": 52, "C46": 18, "C55": 76, "C66": 99}, "band_gap_eV": {"HSE06": 4.19, "DD-r²SCAN": 5.74, "r²SCAN": 3.02}, "gap_under_pressure_meV_per_GPa": {"HSE06": 46.3, "DD-r²SCAN": 44.7, "r²SCAN": 45.0, "G₀W₀": 53.8}, "dipole_to_add_per_unit_charge_for_the_conduction_band_in_HSE06_eV": [8.4, 7.8, 9.0, 0.0, -0.6, 0.0]}, "states": [{"charge": 0, "net_spin_μB": 0, "structure_in_HSE06": {"point_group_within_0.1_Å": "1", "in_words": "One N has 1 O at 1.52 Å, 2 Ga at 1.93 to 2.00 Å and 1 Zn at 2.01 Å, and lies 0.63 Å from a site of O, which in the perfect crystal has 3 neighbours at a mean 1.87 Å. One Zn has 3 O at 1.91 to 1.98 Å and 1 N at 2.01 Å, and lies on a site of Ga, which in the perfect crystal has 4 neighbours at a mean 1.84 Å. The host's other largest moves are O by 0.67 Å.", "nearest_atoms_Å": ["Zn -0.47 -0.78 -0.43", "N 0.47 0.78 0.44", "O 0.14 0.76 1.92", "O -0.94 -0.78 -2.29", "Ga -0.47 2.25 -0.38", "O 0.57 -2.37 -0.16", "O -1.95 -0.78 0.89", "Ga 2.45 0.73 0.18"]}, "Bader_charges_and_volumes_in_HSE06": "N -0.90 e and 10.8 Å³; Zn +1.30 e and 10.2 Å³; the perfect host's Ga +2.01 e and 7.7 Å³; the perfect host's O -1.34 e and 12.4 Å³", "elastic_dipole_eV": {"HSE06": [12.4, 7.4, -3.2, 0.9, 0.1, -0.3], "DD-r²SCAN": [13.2, 7.6, -3.1, 0.9, 0.4, -0.3], "r²SCAN": [12.0, 7.1, -3.2, 0.8, 0.4, -0.3]}, "relaxation_volume_Å3": {"HSE06": 5.9, "DD-r²SCAN": 5.9, "r²SCAN": 5.8}, "slopes_of_the_formation_energy": {"meV_per_%_of_biaxial_strain": {"(0 0 1)": {"HSE06": -218, "DD-r²SCAN": -228, "r²SCAN": -212}}, "meV_per_%_of_strain_under_uniaxial_stress": {"[1 0 0]": {"HSE06": -113, "DD-r²SCAN": -121, "r²SCAN": -111}}}}, {"charge": -1, "net_spin_μB": 1, "structure_in_HSE06": {"point_group_within_0.04_Å": "m", "in_words": "One N has 2 Ga at 1.86 Å and 1 Zn at 1.99 Å, and lies on a site of O, which in the perfect crystal has 3 neighbours at a mean 1.87 Å. One Zn has 1 N at 1.99 Å, 3 O at 2.04 to 2.08 Å and 2 O at 2.26 to 2.27 Å, and lies on a site of Ga, which in the perfect crystal has 6 neighbours at a mean 2.00 Å. The largest moments, in μB, are 0.78 on N.", "nearest_atoms_Å": ["N -0.98 0.00 -0.13", "Zn 0.98 0.00 0.12", "Ga -1.98 -1.54 -0.42", "Ga -1.98 1.54 -0.42", "O 1.39 1.65 -1.01", "O 1.39 -1.65 -1.01", "O 2.90 0.00 0.95", "O 0.81 -1.66 1.66", "O 0.81 1.66 1.66"]}, "Bader_charges_and_volumes_in_HSE06": "N -1.16 e and 13.2 Å³; Zn +1.36 e and 8.6 Å³", "elastic_dipole_eV": {"HSE06": [6.9, 9.1, 4.5, 0.0, 0.1, 0.0], "DD-r²SCAN": [7.1, 9.5, 5.0, 0.0, 0.0, 0.0], "r²SCAN": [6.6, 8.7, 4.0, 0.0, 0.2, 0.0]}, "relaxation_volume_Å3": {"HSE06": 6.1, "DD-r²SCAN": 5.9, "r²SCAN": 5.8}, "relaxation_volume_with_the_Fermi_level_at_the_conduction_band_Å3": {"HSE06": -1.3, "DD-r²SCAN": -1.3, "r²SCAN": -1.4}, "slopes_of_the_formation_energy": {"meV_per_%_of_biaxial_strain": {"(0 0 1)": {"HSE06": -133, "DD-r²SCAN": -135, "r²SCAN": -129}}, "meV_per_%_of_strain_under_uniaxial_stress": {"[1 0 0]": {"HSE06": -28, "DD-r²SCAN": -28, "r²SCAN": -28}}}}, {"charge": -2, "net_spin_μB": 0, "structure_in_HSE06": {"point_group_within_0.1_Å": "m", "in_words": "One Zn has 1 N at 2.00 Å, 3 O at 2.04 to 2.05 Å and 2 O at 2.33 Å, and lies on a site of Ga, which in the perfect crystal has 6 neighbours at a mean 2.00 Å. One N has 3 Ga at 1.83 to 1.94 Å and 1 Zn at 2.00 Å, and lies on a site of O, which in the perfect crystal has 4 neighbours at a mean 2.01 Å.", "nearest_atoms_Å": ["Zn -0.90 0.00 -0.43", "N 0.90 0.00 0.43", "Ga 2.18 0.00 -0.88", "Ga 0.70 1.45 1.69", "Ga 0.70 -1.45 1.70", "O -0.63 -1.66 -1.58", "O -0.62 1.66 -1.58", "O -2.94 0.00 -0.69", "O -1.19 1.72 1.11", "O -1.19 -1.72 1.12"]}, "Bader_charges_and_volumes_in_HSE06": "Zn +1.35 e and 8.8 Å³; N -1.65 e and 12.8 Å³", "elastic_dipole_eV": {"HSE06": [10.6, 11.0, 8.9, 0.0, 0.0, 0.0], "DD-r²SCAN": [10.9, 11.5, 9.4, 0.0, -0.1, 0.0], "r²SCAN": [10.6, 10.8, 8.3, 0.0, 0.2, 0.0]}, "relaxation_volume_Å3": {"HSE06": 9.1, "DD-r²SCAN": 8.7, "r²SCAN": 8.9}, "relaxation_volume_with_the_Fermi_level_at_the_conduction_band_Å3": {"HSE06": -5.8, "DD-r²SCAN": -5.6, "r²SCAN": -5.5}, "slopes_of_the_formation_energy": {"meV_per_%_of_biaxial_strain": {"(0 0 1)": {"HSE06": -161, "DD-r²SCAN": -165, "r²SCAN": -162}}, "meV_per_%_of_strain_under_uniaxial_stress": {"[1 0 0]": {"HSE06": -45, "DD-r²SCAN": -45, "r²SCAN": -48}}}}], "levels": [{"transition": "(0/-1)", "notes": ["These charges' lowest forms are different centres, on unlike sites, along unlike axes or with their parts exchanged. So this level and its shifts hold only if the defect can move from one to the other."], "above_the_valence_band_eV": {"HSE06": 2.2, "DD-r²SCAN": 2.58, "r²SCAN": 1.12}, "growth_of_its_distance_from_the_valence_band_meV_per_GPa": {"HSE06": 1, "DD-r²SCAN": 0, "r²SCAN": 0}, "growth_of_its_distance_from_the_conduction_band_meV_per_GPa": {"HSE06": 45, "DD-r²SCAN": 45, "r²SCAN": 45}}, {"transition": "(-1/-2)", "notes": ["These charges' lowest forms are different centres, on unlike sites, along unlike axes or with their parts exchanged. So this level and its shifts hold only if the defect can move from one to the other."], "above_the_valence_band_eV": {"HSE06": 3.12, "DD-r²SCAN": 4.07, "r²SCAN": 2.37}, "growth_of_its_distance_from_the_valence_band_meV_per_GPa": {"HSE06": 19, "DD-r²SCAN": 17, "r²SCAN": 20}, "growth_of_its_distance_from_the_conduction_band_meV_per_GPa": {"HSE06": 28, "DD-r²SCAN": 27, "r²SCAN": 25}}], "agreement_of_the_methods": "Each of the defect's volumes and slopes has 3 methods. Of the 14 that aren't close to zero, they agree on every sign, and their range is a median 5% of the largest size. They agree on the order of the charges' volumes.", "series_in_HSE06": {"hydrostatic_pressure": {"volume_change_%": [-1.5, 0.0, 1.5], "pressure_GPa": [2.8, 0.0, -2.63], "band_gap_eV": [4.316, 4.19, 4.065], "charge_0": {"change_in_formation_energy_meV": [101, 0, -100], "mean_distance_from_N_to_its_1_nearest_O_Å": [1.519, 1.52, 1.522], "mean_distance_from_Zn_to_its_3_nearest_O_Å": [1.929, 1.94, 1.95]}, "charge_-1": {"change_in_formation_energy_meV": [103, 0, -104], "mean_distance_from_N_to_its_2_nearest_Ga_Å": [1.856, 1.862, 1.868], "mean_distance_from_Zn_to_its_1_nearest_N_Å": [1.973, 1.985, 1.998]}, "charge_-2": {"change_in_formation_energy_meV": [155, 0, -156], "mean_distance_from_Zn_to_its_1_nearest_N_Å": [1.988, 1.995, 2.003], "mean_distance_from_N_to_its_3_nearest_Ga_Å": [1.894, 1.903, 1.912]}, "(0/-1)_between_different_centres_above_the_valence_band_eV": [2.198, 2.196, 2.193], "(-1/-2)_between_different_centres_above_the_valence_band_eV": [3.175, 3.122, 3.07]}, "biaxial_strain_on_(0 0 1)": {"strain_%": [-2.0, -1.0, 0.0, 1.0, 2.0], "stress_GPa": [-7.17, -3.62, 0.0, 3.62, 7.17], "volume_change_per_unit_strain": 1.39, "band_gap_eV": [4.386, 4.293, 4.19, 4.038, 3.861], "rise_of_the_valence_top_beyond_its_mean_slope_meV": [-2, -1, 0, 41, 98], "charge_0": {"change_in_formation_energy_meV": [444, 219, 0, -218, -438], "mean_distance_from_N_to_its_1_nearest_O_Å": [1.521, 1.521, 1.52, 1.52, 1.52], "mean_distance_from_Zn_to_its_3_nearest_O_Å": [1.926, 1.933, 1.94, 1.947, 1.956]}, "charge_-1": {"change_in_formation_energy_meV": [243, 128, 0, -178, -382], "mean_distance_from_N_to_its_2_nearest_Ga_Å": [1.846, 1.854, 1.862, 1.871, 1.88], "mean_distance_from_Zn_to_its_1_nearest_N_Å": [1.956, 1.97, 1.985, 2.001, 2.018]}, "charge_-2": {"change_in_formation_energy_meV": [320, 163, 0, -249, -534], "mean_distance_from_Zn_to_its_1_nearest_N_Å": [1.987, 1.99, 1.995, 2.002, 2.011], "mean_distance_from_N_to_its_3_nearest_Ga_Å": [1.885, 1.894, 1.903, 1.911, 1.92]}, "(0/-1)_between_different_centres_above_the_valence_band_eV": [1.995, 2.105, 2.196, 2.236, 2.253], "(-1/-2)_between_different_centres_above_the_valence_band_eV": [3.2, 3.157, 3.122, 3.051, 2.97]}, "uniaxial_stress_along_[1 0 0]": {"strain_%": [-1.0, 0.0, 1.0], "stress_GPa": [-1.6, 0.0, 1.59], "volume_change_per_unit_strain": 0.39, "band_gap_eV": [4.221, 4.19, 4.157], "charge_0": {"change_in_formation_energy_meV": [115, 0, -112], "mean_distance_from_N_to_its_1_nearest_O_Å": [1.522, 1.52, 1.519], "mean_distance_from_Zn_to_its_3_nearest_O_Å": [1.938, 1.94, 1.942]}, "charge_-1": {"change_in_formation_energy_meV": [28, 0, -31], "mean_distance_from_N_to_its_2_nearest_Ga_Å": [1.861, 1.862, 1.863], "mean_distance_from_Zn_to_its_1_nearest_N_Å": [1.975, 1.985, 1.996]}, "charge_-2": {"change_in_formation_energy_meV": [46, 0, -51], "mean_distance_from_Zn_to_its_1_nearest_N_Å": [1.989, 1.995, 2.002], "mean_distance_from_N_to_its_3_nearest_Ga_Å": [1.902, 1.903, 1.904]}, "(0/-1)_between_different_centres_above_the_valence_band_eV": [2.108, 2.196, 2.277], "(-1/-2)_between_different_centres_above_the_valence_band_eV": [3.14, 3.122, 3.102]}}, "run_times": ["HSE06 relaxation and search for lower states of the perfect supercell, in the DFT code (170 atoms): 29 s on one H200.", "HSE06 relaxation and search for lower states, in the DFT code, 3 runs (170 atoms): 31 to 32 s each on one H100.", "HSE06 relaxations and searches for lower states under strain of the perfect supercell, in the DFT code, 2 runs (170 atoms): 53 to 57 s each on one H200.", "HSE06 relaxations and searches for lower states under strain of the perfect supercell, in the DFT code (170 atoms): 91 s on one H100.", "HSE06 relaxations and searches for lower states under strain, in the DFT code, 3 runs (170 atoms): 197 to 211 s each on one H100.", "DD-r²SCAN relaxation and search for lower states of the perfect supercell, in the DFT code (170 atoms): 42 s on one H200.", "DD-r²SCAN relaxation and search for lower states, in the DFT code, 3 runs (170 atoms): 42 to 44 s each on one H100.", "r²SCAN relaxation and search for lower states of the perfect supercell, in the DFT code (170 atoms): 139 s on 8 vCPUs (AMD EPYC).", "r²SCAN relaxation and search for lower states, in the DFT code, 3 runs (170 atoms): 195 to 303 s each on 8 vCPUs (AMD EPYC 9755)."]}